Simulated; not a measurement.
{"formula": "YInS3", "space_group": "Ama2", "property": "Raman spectrum", "method": {"name": "harmonic modes at Γ, from force constants by displacements in r²SCAN+rVV10, and Born charges and Raman tensors by perturbation theory in r²SCAN, with Placzek's formula for a powder's areas at 532 nm and 300 K, off resonance", "program": "The DFT code, with our own scripts for the modes, their symmetries and their areas", "known_error": "In our tests on 40 insulators, half of 110 measured Raman lines were met within 1.4%, and nine in ten within 7%; the line of largest area was the one that is measured strongest in 8 of 10 crystals (whose spectra we took from memory), and no efficiency was set against a measured one."}, "notes": ["Strongest means of largest area. Widths aren't calculated, and a narrow line may stand taller.", "Only a few kinds of bond are examined in naming a mode's motion, so it may also stretch others.", "Stability away from Γ wasn't calculated.", "The remaining notes are on the crystal's structure and ground state.", "The gap in r²SCAN+rVV10 is typically 20 to 30% too narrow, by our tests."], "caution": "Some of these results are doubtful; see the notes after them.", "values": {"lines_allowed_by_symmetry": 27, "strongest_line_cm-1": 289, "strongest_line_percent_of_area": 31, "strongest_line_efficiency_1e-9_per_cm_per_sr": 1100, "total_efficiency_1e-9_per_cm_per_sr": 3500, "lines": [{"frequency_cm-1": 43, "symmetry": "A2", "area_percent_of_strongest": null, "kinetic_energy_and_motion": "In 40%, Y 33%, S 27%"}, {"frequency_cm-1": 46, "symmetry": "B2", "area_percent_of_strongest": null, "kinetic_energy_and_motion": "In 56%, S 31%"}, {"frequency_cm-1": 54, "symmetry": "A1", "area_percent_of_strongest": 49, "kinetic_energy_and_motion": "In 76%, S 20%"}, {"frequency_cm-1": 72, "symmetry": "B2", "area_percent_of_strongest": 7, "kinetic_energy_and_motion": "In 42%, Y 34%, S 24%"}, {"frequency_cm-1": 75, "symmetry": "B1", "area_percent_of_strongest": 6, "kinetic_energy_and_motion": "In 44%, Y 35%, S 21%"}, {"frequency_cm-1": 76, "symmetry": "A2", "area_percent_of_strongest": 11, "kinetic_energy_and_motion": "In 44%, Y 36%, S 20%"}, {"frequency_cm-1": 99, "symmetry": "A1", "area_percent_of_strongest": 18, "kinetic_energy_and_motion": "S 55%, Y 30%, In 15%"}, {"frequency_cm-1": 117, "symmetry": "A1", "area_percent_of_strongest": 19, "kinetic_energy_and_motion": "Y 69%, S 19%"}, {"frequency_cm-1": 146, "symmetry": "B2", "area_percent_of_strongest": 2, "kinetic_energy_and_motion": "S 57%, Y 38%"}, {"frequency_cm-1": 186, "symmetry": "B1", "area_percent_of_strongest": 20, "kinetic_energy_and_motion": "S 85%"}, {"frequency_cm-1": 192, "symmetry": "A2", "area_percent_of_strongest": "<1", "kinetic_energy_and_motion": "S 91%"}, {"frequency_cm-1": 199, "symmetry": "A1", "area_percent_of_strongest": 27, "kinetic_energy_and_motion": "S 69%, Y 30%"}, {"frequency_cm-1": 205, "symmetry": "B2", "area_percent_of_strongest": 3, "kinetic_energy_and_motion": "Y 52%, S 46%"}, {"frequency_cm-1": 214, "symmetry": "A1", "area_percent_of_strongest": 12, "kinetic_energy_and_motion": "S 88%"}, {"frequency_cm-1": 229, "symmetry": "B2", "area_percent_of_strongest": 4, "kinetic_energy_and_motion": "S 68%, Y 19%"}, {"frequency_cm-1": 231, "symmetry": "B1", "area_percent_of_strongest": 9, "kinetic_energy_and_motion": "S 78%, Y 21%"}, {"frequency_cm-1": 232, "symmetry": "A2", "area_percent_of_strongest": "<1", "kinetic_energy_and_motion": "S 77%, Y 23%"}, {"frequency_cm-1": 234, "symmetry": "B2", "area_percent_of_strongest": 2, "kinetic_energy_and_motion": "S 87%; stretches In–S"}, {"frequency_cm-1": 248, "symmetry": "A1", "area_percent_of_strongest": 8, "kinetic_energy_and_motion": "S 59%, In 23%, Y 18%"}, {"frequency_cm-1": 273, "symmetry": "B2", "area_percent_of_strongest": 4, "kinetic_energy_and_motion": "S 77%, In 20%; stretches In–S"}, {"frequency_cm-1": 289, "symmetry": "A1", "area_percent_of_strongest": 100, "kinetic_energy_and_motion": "S 84%; stretches In–S"}, {"frequency_cm-1": 303, "symmetry": "A1", "area_percent_of_strongest": 6, "kinetic_energy_and_motion": "S 87%"}, {"frequency_cm-1": 304, "symmetry": "B1", "area_percent_of_strongest": 3, "kinetic_energy_and_motion": "S 84%, In 16%; stretches In–S"}, {"frequency_cm-1": 314, "symmetry": "A2", "area_percent_of_strongest": 10, "kinetic_energy_and_motion": "S 85%; stretches In–S"}, {"frequency_cm-1": 320, "symmetry": "B2", "area_percent_of_strongest": 2, "kinetic_energy_and_motion": "S 88%"}, {"frequency_cm-1": 355, "symmetry": "A1", "area_percent_of_strongest": 6, "kinetic_energy_and_motion": "S 88%; stretches In–S"}, {"frequency_cm-1": 357, "symmetry": "B2", "area_percent_of_strongest": 2, "kinetic_energy_and_motion": "S 90%; stretches In–S"}], "optical_modes_by_where_symmetry_allows_them": {"Raman": "5A2", "Raman and infrared": "9A1 + 4B1 + 9B2"}, "mean_electronic_permittivity": 5.07}, "structure": {"cell": {"a": 4.044, "b": 20.574, "c": 6.527}, "sites": [["Y", "4b", 0.25, 0.1706, 0], ["In", "4b", 0.25, 0.3838, 0.0576], ["S", "4b", 0.25, 0.0697, 0.7198], ["S", "4b", 0.25, 0.2763, 0.2554], ["S", "4b", 0.25, 0.3911, 0.6892]], "relaxed_in": "r²SCAN+rVV10", "starting_structure": "a guess, made by putting other elements into a known structure and scaling its cell"}, "ground_state": {"method": "r²SCAN+rVV10", "program": "dft", "energy_above_hull_meV_per_atom": 71, "magnetic_order": "none"}, "notes_on_the_results": {"notes": ["Its lines under 50 cm⁻¹ aren't counted among the strongest, in the shares or in the efficiencies. They lie close to the laser's own line, and their areas go nearly as the inverse square of an unsure frequency. As calculated, and in percent of the strongest line above 50 cm⁻¹, those areas are 14 at 43 and under 1 at 46 cm⁻¹.", "In the vibration at 289 cm⁻¹, with the largest move of an atom taken as 0.1 Å, the first-order changes of length include −0.01 to +0.06 Å for In–S (2.41 to 2.56 Å long, and changing most at 2.48) and −0.01 to +0.06 Å for Y–S (2.69 to 2.80 Å long, and changing most at 2.77).", "For the three strongest lines above 50 cm⁻¹, the sites with at least 15% of the kinetic energy are: S1 (80%) in the A1 line at 289 cm⁻¹; In (76%) in the A1 line at 54 cm⁻¹; S1 (35%), Y (30%) and S3 (27%) in the A1 line at 199 cm⁻¹. An element's sites are numbered in the structure's order.", "With a least direct gap of only 2.43 eV in r²SCAN+rVV10, the Raman strengths are rough, and in our test a gap of 1.2 eV gave ZnO the wrong strongest line. They grow fast as a gap narrows, so any error in the gap shows in them, and a laser of 2.33 eV that is near the real gap, or above it, gives other strengths, by resonance.", "Polar modes are given at their transverse frequencies, with only the Raman area that is scattered within about 15 cm⁻¹ of those. Their longitudinal and oblique waves scatter at other frequencies, up to 388 cm⁻¹, and are left out of the lines, the total and the shares.", "The remaining notes are on the crystal's structure and ground state.", "In a separate calculation of its elastic constants at 0 K, a strain lowered the structure's energy, so it came out mechanically unstable. These values are for it undistorted."]}, "run_times": {"this_property": ["r²SCAN+rVV10 finite-difference Γ-point phonons with their ground state (10 atoms, 60 k-points): 98 s on 16 vCPUs (Intel Xeon).", "r²SCAN DFPT permittivity and Born charges with their ground state (10 atoms, 60 k-points, further k-points of its own for the field's response): 17 s on 16 vCPUs (Intel Xeon).", "r²SCAN DFPT Raman tensors and χ⁽²⁾ with their ground state (10 atoms, 36 k-points, 243-point k-mesh for the density and further k-points of its own for the field's response): 2.8 min on 16 vCPUs (Intel Xeon).", "Together these used 75 vCPU-minutes."]}}